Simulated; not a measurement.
{"reaction": "SnH2Cl2 + SiH4 → SnH3Cl + SiH3Cl", "what": "Exchange of ligands in the gas: Cl on Sn changes places with H on the Si of SiH4.", "about": "One reaction of two uncharged molecules in the gas. The first is a precursor for atomic layer or chemical vapour deposition, a fragment of one or the product of its earlier exchanges, and the other a co-reactant, etchant, by-product or radical that it may meet. Such reactions run where doses overlap, and are only analogues of those on a surface. The reaction was listed by rule, so the same pair may react faster in another way, and its molecules may never have been made. Each is taken as a monomer, though some, such as BH3 and many of Al's, dimerise. Formulas show which atoms are joined, and no multiple bonds.", "method": {"program": "PySCF 2.15.1, in Gaussian basis sets with density fitting. Elements beyond Kr have scalar-relativistic core potentials, and lighter ones no relativity.", "search": "The learned potential OrbMol-v2 searched each molecule's shapes, conformers and spins. It sought the path from random guesses with the bonds half made, and by drawing the free molecules together, and followed each saddle down on both sides. Isomers of one complex are taken to interconvert freely.", "structures": "The lowest few forms of each molecule and the lowest path's saddles were relaxed in ωB97X-D3(BJ), in def2-TZVP with def2-SVP on C and H. So were that path's intermediates, and the reactants' complex and the deepest one where the potential binds them by over 34 kJ/mol, in one whole spin. That functional also gave the harmonic vibrations (by finite differences), the dipoles, the Mayer bond orders and the Hirshfeld charges, whose free atoms are spherical, spin-restricted Hartree–Fock ones.", "energies": "Single points on those structures in def2-TZVPD, with no counterpoise correction. ωB97M-V is the main method, and each molecule has the spin that is lowest in it. Open shells are unrestricted, and so is a singlet saddle, pair's complex or molecule with a partly filled d shell, where ωB97X-D3(BJ) finds that lower. Those states were tested for stability only in that functional, from which the others start. The d⁰ molecules of Cr, Ru and Os were tested too, unless a doubt says otherwise, but are taken as open shells only where all four functionals prefer that by 8 kJ/mol or more, since exact exchange favours it. Other singlet molecules are restricted and untested. r²SCAN has no exact exchange, and usually puts barriers too low. Spin–orbit coupling is left out, but for the levels of free O, OH and halogen atoms, which are from separate first-order PBE0 runs in our DFT code.", "CCSD(T)": "On restricted Hartree–Fock orbitals with a frozen core, in def2-TZVPP, plus MP2's change on going to def2-QZVPP. It isn't extrapolated to a complete basis. Transition metals' outer s and p shells, and the d shells of Ga to Br and In to I, are correlated in these valence bases with no counterpoise correction, which overbinds their saddles and complexes (by up to 26 kJ/mol, or 39%, in a few tests in MP2).", "thermal_terms": "Ideal gases at 1 bar, of rigid rotors with unscaled harmonic vibrations, each in one conformer. The entropy of modes under about 100 cm⁻¹ is damped by Grimme's formula. All the methods share these terms.", "rates": "Transition-state theory from the free reactants over each saddle, with Eckart's tunnelling. That is in series with their meeting, as hard spheres 5 Å across, and with the products' parting, by detailed balance with such a meeting (or for a single product, with its falling apart at kT/h). They're forward rates, in the limit of high pressure, with any complex in a steady state. An error of 10 kJ/mol changes one eightfold at 300 °C. The shared entropies' error can be tenfold too, and isn't in the spread."}, "known_errors": ["Against measurements on small molecules, ωB97M-V missed three of our five marks. Its reaction enthalpies are off by 7 kJ/mol on average (8%) in 27 cases with no transition metal, which passed, and by 20 (24%) in 14 with one, which missed. Its 16 rates of abstraction are off threefold on average, which passed. Its 12 other rates are off twentyfold, and their changes between like cases by 106%, which missed. The worst are its only two of transition metals: Ti(NMe2)4 with NH3 is ten million times too slow, for no known reason, and Fe(CO)4 with H2, which changes spin, 20,000 times too fast. Its 20 activation energies are off by 7 kJ/mol (42%), which missed. In that order CCSD(T), which lacks that Ti case, is off by 6%, 16%, elevenfold, eightfold and 21%. Four more cases have no calculated rate. Nearly all the rates are of silanes and germanes, and none is of Mo, W, Ru, Rh or Ir, nor of an exchange between centres, a silylation, an addition to an oxo or a transfer of O.", "In 47 random cases with a rate, most of them small, a separate search from other random starts gave one over ten times higher in 1 (2%), by 300,000 times, and over ten times lower in 2.", "DFT refines only the potential's lowest saddle for a stage, unless that fails. "], "molecules": {"SnH2Cl2": {"spin": "singlet", "reacting_bonds": ["Sn–Cl 2.31 Å, order 0.98"], "charges_e": ["Sn +0.52"], "dipole_D": 2.67, "symmetry_number": 2}, "SiH4": {"spin": "singlet", "reacting_bonds": ["Si–H 1.48 Å, order 0.96"], "charges_e": ["Si +0.29"], "dipole_D": 0.0, "symmetry_number": 12}, "SnH3Cl": {"spin": "singlet", "reacting_bonds": ["Sn–H 1.70 Å, order 0.94"], "charges_e": ["Sn +0.45"], "dipole_D": 2.55, "symmetry_number": 3}, "SiH3Cl": {"spin": "singlet", "reacting_bonds": ["Si–Cl 2.05 Å, order 1.13"], "charges_e": ["Si +0.34"], "dipole_D": 1.34, "symmetry_number": 3}}, "reaction_enthalpy_at_298_K_kJ_mol": {"ωB97M-V": -4.3, "PW6B95-D3(BJ)": -1.3, "PBE0-D3(BJ)": -2.8, "r²SCAN-D4": -1.3, "CCSD(T)": -0.3, "range": "4.0 kJ/mol, of values near zero", "signs": "too near zero to tell"}, "of_which_zero_point_kJ_mol": 0.8, "reaction_entropy_at_298_K_J_mol_K": 8.5, "ωB97M-V_reaction_free_energy_at_1_bar_kJ_mol": {"100 °C": -7.5, "200 °C": -8.5, "300 °C": -9.5, "400 °C": -10.5}, "paths": [{"whole_spin": "singlet", "tries": 192, "path": "The lowest found. A lower one may exist.", "stages": [{"saddle_between": "the reactants' complex and the products' complex, by descents in DFT", "imaginary_mode_cm-1": "291i", "enthalpy_over_the_free_reactants_at_298_K_kJ_mol": {"ωB97M-V": 134.5, "PW6B95-D3(BJ)": 125.5, "PBE0-D3(BJ)": 121.0, "r²SCAN-D4": 122.0, "CCSD(T)": 138.6, "range": "17.6 kJ/mol, 14% of their mean size", "signs": "agree"}, "of_which_zero_point_kJ_mol": 6.2, "entropy_at_298_K_J_mol_K": -134.7, "parting": ["Sn–Cl 2.65 Å, order 0.45", "Si–H 1.66 Å, order 0.48"], "forming": ["Sn–H 1.83 Å, order 0.45", "Si–Cl 2.42 Å, order 0.58"], "other_bonds_between_the_two": ["Sn–Si 3.09 Å, order 0.21"], "charge_on_the_first_reactants_atoms_e": -0.05, "structure_Å": "Sn 0.00 0.00 0.00; Cl -1.80 -1.75 -0.84; Cl 0.69 2.02 1.00; H 0.51 -1.13 1.14; H 0.55 0.18 -1.58; Si -3.02 -0.26 0.63; H -4.20 -0.75 -0.12; H -2.59 -1.01 1.82; H -3.47 1.08 1.11; H -1.70 0.66 0.21"}]}], "rates": {"°C": [100, 200, 300, 400], "log10_rate_constant_cm3_per_molecule_and_s": {"ωB97M-V": [-32.3, -28.2, -25.5, -23.6], "PW6B95-D3(BJ)": [-31.1, -27.2, -24.7, -22.9], "PBE0-D3(BJ)": [-30.4, -26.7, -24.3, -22.5], "r²SCAN-D4": [-30.6, -26.8, -24.4, -22.6], "CCSD(T)": [-32.9, -28.7, -25.9, -23.9], "range": [2.5, 2.0, 1.6, 1.4]}, "ωB97M-V_log10_chance_per_collision": [-22.9, -18.9, -16.2, -14.3], "ωB97M-V_limited_at_300_°C_by": "a saddle", "ωB97M-V_tunnelling_factor_at_the_highest_saddle": [1.1, 1.0, 1.0, 1.0]}, "run_times": ["search over shapes, conformers and spins, with the learned potential OrbMol-v2, 4 runs (5 atoms): 12 to 18 s each on 4 vCPUs (AMD EPYC, Intel Xeon).", "ωB97X-D3(BJ) relaxations and vibrations, and single points in four functionals, in PySCF, 4 runs (5 atoms): 24 to 122 s each on 4 vCPUs (AMD EPYC).", "search for a reaction's path, with the learned potential OrbMol-v2, 2 runs (10 atoms): 229 to 285 s each on 16 vCPUs (AMD EPYC).", "ωB97X-D3(BJ) saddle search and vibrations, and single points in four functionals, in PySCF (10 atoms): 1,604 s on 8 vCPUs (AMD EPYC).", "CCSD(T) in a triple-zeta basis, and MP2 in that and a quadruple-zeta one, in PySCF (10 atoms): 906 s on 8 vCPUs (AMD EPYC).", "CCSD(T) in a triple-zeta basis, and MP2 in that and a quadruple-zeta one, in PySCF, 4 runs (5 atoms): 24 to 123 s each on 4 vCPUs (AMD EPYC)."]}